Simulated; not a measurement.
{"series": "W clusters on monolayer 1T-HfS₂", "what_changes": "the number of atoms", "about": "These values are gathered from the members' own records, and the series may have further members that aren't given here. A pair of members is compared in the methods that have both. The methods disagree on it if two put it in opposite orders, each by more than any stated margin, and it's otherwise too close to tell if one is within that margin. Signs are counted likewise. A percentage is null where the mean size is within the margin. Agreement between methods doesn't show that they're right.", "quantities": [{"quantity": "heaped less flat, for the whole cluster (positive if flat is lower), in eV", "methods_and_checks": ["Slab DFT in our DFT code, on the lowest flat and heaped clusters that a search with learned potentials and DFT found. Each semilocal method relaxed those, and any hybrid's or VASP's values are single points. A positive binding is a gain. One that breaks or much stretches a bond of the slab counts as reacted, and is used only where no other was found, or where most clusters react. A cluster is heaped if an atom sits on top of others, or stands over 1.2 Å above one and clearly further from the slab, so an upright one counts. Any other is called flat, and can be tilted, puckered or even three-dimensional. Either may be a saddle. This method missed our own marks against measurements. In r²SCAN+rVV10, dimers' binding on metals had a median error of 47% (0.09 eV; always guessing the measured median gives 34%), too strong in 6 of 14, with the right sign in 10 of 11 changes over 0.1 eV. Lone atoms' binding, nearly all on metals, had a median error of 26% (0.53 eV; always guessing the measured median gives 15%), too strong in 21 of 26, with the right sign in 48 of 62 changes over 0.1 eV. Whether the flat cluster of six is the lower gave the observed wetting in 50 of 59 pairs, and wrongly said 'wets' in 9 and 'does not wet' in 0, while guessing that metals alone are wetted gets 50. No nitride, silica or passivated face was among these. The search can miss a form's lowest cluster, and the slab, its mesh or a sheet's cell can be too small. A search of twice the effort from another seed, on 25 random pairs whose surface mostly stays intact, ended over 0.1 eV lower for 8 of 129 structures and as much higher for 1 (by at most 1.2 eV, or 11% of that one's binding against free atoms). It found 6 forms that the first hadn't, and missed 3. With a denser mesh (and a metal one layer thicker) or a wider sheet, the binding per atom of 12 clusters of four against free atoms moved by at most 0.09 eV (2%). Heaped less flat moved by at most 0.11 eV (10% of its mean size), but for one case whose new search missed the lowest heap, by 2.0 eV."], "members": [{"member": "2 atoms", "note": "A reacted structure lies 1.3 eV lower in r²SCAN+rVV10. Its own record lists doubts.", "r²SCAN+rVV10": 0.66, "PBEsol": 1.06, "rev-vdW-DF2": 0.76, "HSE06+D3(BJ)": 0.72}, {"member": "3 atoms", "note": "A reacted structure lies 3.2 eV lower in r²SCAN+rVV10. Its own record lists doubts.", "r²SCAN+rVV10": -0.39, "PBEsol": -0.34, "rev-vdW-DF2": -0.48}, {"member": "4 atoms", "note": "Its flat form's atoms differ in height by 1.7 Å, so that form isn't a level layer. A reacted structure lies 3.3 eV lower in r²SCAN+rVV10. Its own record lists doubts.", "r²SCAN+rVV10": -0.22, "rev-vdW-DF2": -0.25, "HSE06+D3(BJ)": -0.36}, {"member": "5 atoms", "note": "Its flat form's atoms differ in height by 1.6 Å, so that form isn't a level layer. A reacted structure lies 2.0 eV lower in r²SCAN+rVV10. Its own record lists doubts.", "r²SCAN+rVV10": -1.86, "PBEsol": -2.35, "rev-vdW-DF2": -2.03}, {"member": "6 atoms", "note": "Its flat form's atoms differ in height by 1.5 Å, so that form isn't a level layer. A reacted structure lies 1.7 eV lower in r²SCAN+rVV10. Its own record lists doubts.", "r²SCAN+rVV10": -2.91, "PBEsol": -2.93, "rev-vdW-DF2": -2.86, "HSE06+D3(BJ)": -2.73}], "agreement": {"margin": 0.05, "all methods": {"on_each_member's_sign": {"agree": 5, "disagree": 0}, "on_each_pair's_order": {"agree": 10, "disagree": 0}}, "rev-vdW-DF2 against r²SCAN+rVV10": {"on_each_member's_sign": {"agree": 5, "disagree": 0}, "on_each_pair's_order": {"agree": 10, "disagree": 0}, "mean_difference": -0.028, "mean_absolute_difference_as_percent_of_the_mean_size": 7.3, "mean_absolute_difference_in_changes_between_members_as_percent_of_their_mean_size": 7.7}, "PBEsol against r²SCAN+rVV10": {"on_each_member's_sign": {"agree": 4, "disagree": 0}, "on_each_pair's_order": {"agree": 6, "disagree": 0}, "mean_difference": -0.015, "mean_absolute_difference_as_percent_of_the_mean_size": 16.5, "mean_absolute_difference_in_changes_between_members_as_percent_of_their_mean_size": 22.5}, "HSE06+D3(BJ) against r²SCAN+rVV10": {"on_each_member's_sign": {"agree": 3, "disagree": 0}, "on_each_pair's_order": {"agree": 3, "disagree": 0}, "mean_difference": 0.0333, "mean_absolute_difference_as_percent_of_the_mean_size": 10.0, "mean_absolute_difference_in_changes_between_members_as_percent_of_their_mean_size": 9.0}}}, {"quantity": "binding of the last atom, against a lone adatom, in eV", "methods_and_checks": ["Slab DFT in our DFT code, on the lowest flat and heaped clusters that a search with learned potentials and DFT found. Each semilocal method relaxed those, and any hybrid's or VASP's values are single points. A positive binding is a gain. One that breaks or much stretches a bond of the slab counts as reacted, and is used only where no other was found, or where most clusters react. A cluster is heaped if an atom sits on top of others, or stands over 1.2 Å above one and clearly further from the slab, so an upright one counts. Any other is called flat, and can be tilted, puckered or even three-dimensional. Either may be a saddle. This method missed our own marks against measurements. In r²SCAN+rVV10, dimers' binding on metals had a median error of 47% (0.09 eV; always guessing the measured median gives 34%), too strong in 6 of 14, with the right sign in 10 of 11 changes over 0.1 eV. Lone atoms' binding, nearly all on metals, had a median error of 26% (0.53 eV; always guessing the measured median gives 15%), too strong in 21 of 26, with the right sign in 48 of 62 changes over 0.1 eV. Whether the flat cluster of six is the lower gave the observed wetting in 50 of 59 pairs, and wrongly said 'wets' in 9 and 'does not wet' in 0, while guessing that metals alone are wetted gets 50. No nitride, silica or passivated face was among these. The search can miss a form's lowest cluster, and the slab, its mesh or a sheet's cell can be too small. A search of twice the effort from another seed, on 25 random pairs whose surface mostly stays intact, ended over 0.1 eV lower for 8 of 129 structures and as much higher for 1 (by at most 1.2 eV, or 11% of that one's binding against free atoms). It found 6 forms that the first hadn't, and missed 3. With a denser mesh (and a metal one layer thicker) or a wider sheet, the binding per atom of 12 clusters of four against free atoms moved by at most 0.09 eV (2%). Heaped less flat moved by at most 0.11 eV (10% of its mean size), but for one case whose new search missed the lowest heap, by 2.0 eV."], "members": [{"member": "2 atoms", "note": "A reacted structure lies 1.3 eV lower in r²SCAN+rVV10. Its own record lists doubts.", "r²SCAN+rVV10": -0.76, "PBEsol": -0.95, "rev-vdW-DF2": -0.66, "HSE06+D3(BJ)": -1.04}, {"member": "3 atoms", "note": "A reacted structure lies 3.2 eV lower in r²SCAN+rVV10. Its own record lists doubts.", "r²SCAN+rVV10": 1.5, "PBEsol": 1.3, "rev-vdW-DF2": 1.43}, {"member": "4 atoms", "note": "Its flat form's atoms differ in height by 1.7 Å, so that form isn't a level layer. A reacted structure lies 3.3 eV lower in r²SCAN+rVV10. Its own record lists doubts.", "r²SCAN+rVV10": 1.52, "PBEsol": 1.63, "rev-vdW-DF2": 1.45}, {"member": "5 atoms", "note": "Its flat form's atoms differ in height by 1.6 Å, so that form isn't a level layer. A reacted structure lies 2.0 eV lower in r²SCAN+rVV10. Its own record lists doubts.", "r²SCAN+rVV10": 1.51, "PBEsol": 0.95, "rev-vdW-DF2": 1.3}, {"member": "6 atoms", "note": "Its flat form's atoms differ in height by 1.5 Å, so that form isn't a level layer. A reacted structure lies 1.7 eV lower in r²SCAN+rVV10. Its own record lists doubts.", "r²SCAN+rVV10": 2.17, "PBEsol": 1.84, "rev-vdW-DF2": 2.04}], "agreement": {"margin": 0.05, "all methods": {"on_each_member's_sign": {"agree": 5, "disagree": 0}, "on_each_pair's_order": {"agree": 7, "disagree": 0, "too_close_to_tell": 3}}, "PBEsol against r²SCAN+rVV10": {"on_each_member's_sign": {"agree": 5, "disagree": 0}, "on_each_pair's_order": {"agree": 7, "disagree": 0, "too_close_to_tell": 3}, "mean_difference": -0.234, "mean_absolute_difference_as_percent_of_the_mean_size": 18.6, "mean_absolute_difference_in_changes_between_members_as_percent_of_their_mean_size": 25.2}, "rev-vdW-DF2 against r²SCAN+rVV10": {"on_each_member's_sign": {"agree": 5, "disagree": 0}, "on_each_pair's_order": {"agree": 7, "disagree": 0, "too_close_to_tell": 3}, "mean_difference": -0.076, "mean_absolute_difference_as_percent_of_the_mean_size": 7.8, "mean_absolute_difference_in_changes_between_members_as_percent_of_their_mean_size": 11.6}}}, {"quantity": "energy per atom over the bulk metal, in eV", "methods_and_checks": ["Slab DFT in our DFT code, on the lowest flat and heaped clusters that a search with learned potentials and DFT found. Each semilocal method relaxed those, and any hybrid's or VASP's values are single points. A positive binding is a gain. One that breaks or much stretches a bond of the slab counts as reacted, and is used only where no other was found, or where most clusters react. A cluster is heaped if an atom sits on top of others, or stands over 1.2 Å above one and clearly further from the slab, so an upright one counts. Any other is called flat, and can be tilted, puckered or even three-dimensional. Either may be a saddle. This method missed our own marks against measurements. In r²SCAN+rVV10, dimers' binding on metals had a median error of 47% (0.09 eV; always guessing the measured median gives 34%), too strong in 6 of 14, with the right sign in 10 of 11 changes over 0.1 eV. Lone atoms' binding, nearly all on metals, had a median error of 26% (0.53 eV; always guessing the measured median gives 15%), too strong in 21 of 26, with the right sign in 48 of 62 changes over 0.1 eV. Whether the flat cluster of six is the lower gave the observed wetting in 50 of 59 pairs, and wrongly said 'wets' in 9 and 'does not wet' in 0, while guessing that metals alone are wetted gets 50. No nitride, silica or passivated face was among these. The search can miss a form's lowest cluster, and the slab, its mesh or a sheet's cell can be too small. A search of twice the effort from another seed, on 25 random pairs whose surface mostly stays intact, ended over 0.1 eV lower for 8 of 129 structures and as much higher for 1 (by at most 1.2 eV, or 11% of that one's binding against free atoms). It found 6 forms that the first hadn't, and missed 3. With a denser mesh (and a metal one layer thicker) or a wider sheet, the binding per atom of 12 clusters of four against free atoms moved by at most 0.09 eV (2%). Heaped less flat moved by at most 0.11 eV (10% of its mean size), but for one case whose new search missed the lowest heap, by 2.0 eV."], "members": [{"member": "2 atoms", "note": "A reacted structure lies 1.3 eV lower in r²SCAN+rVV10. Its own record lists doubts.", "r²SCAN+rVV10": 4.39, "PBEsol": 3.94, "rev-vdW-DF2": 3.96}, {"member": "3 atoms", "note": "A reacted structure lies 3.2 eV lower in r²SCAN+rVV10. Its own record lists doubts.", "r²SCAN+rVV10": 3.77, "PBEsol": 3.35, "rev-vdW-DF2": 3.37}, {"member": "4 atoms", "note": "Its flat form's atoms differ in height by 1.7 Å, so that form isn't a level layer. A reacted structure lies 3.3 eV lower in r²SCAN+rVV10. Its own record lists doubts.", "r²SCAN+rVV10": 3.45, "PBEsol": 2.97, "rev-vdW-DF2": 3.07}, {"member": "5 atoms", "note": "Its flat form's atoms differ in height by 1.6 Å, so that form isn't a level layer. A reacted structure lies 2.0 eV lower in r²SCAN+rVV10. Its own record lists doubts.", "r²SCAN+rVV10": 3.26, "PBEsol": 2.88, "rev-vdW-DF2": 2.92}, {"member": "6 atoms", "note": "Its flat form's atoms differ in height by 1.5 Å, so that form isn't a level layer. A reacted structure lies 1.7 eV lower in r²SCAN+rVV10. Its own record lists doubts.", "r²SCAN+rVV10": 3.02, "PBEsol": 2.67, "rev-vdW-DF2": 2.7}], "agreement": {"margin": 0.04, "all methods": {"on_each_member's_sign": {"agree": 5, "disagree": 0}, "on_each_pair's_order": {"agree": 10, "disagree": 0}}, "PBEsol against r²SCAN+rVV10": {"on_each_member's_sign": {"agree": 5, "disagree": 0}, "on_each_pair's_order": {"agree": 10, "disagree": 0}, "mean_difference": -0.416, "mean_absolute_difference_as_percent_of_the_mean_size": 11.6, "mean_absolute_difference_in_changes_between_members_as_percent_of_their_mean_size": 10.2}, "rev-vdW-DF2 against r²SCAN+rVV10": {"on_each_member's_sign": {"agree": 5, "disagree": 0}, "on_each_pair's_order": {"agree": 10, "disagree": 0}, "mean_difference": -0.374, "mean_absolute_difference_as_percent_of_the_mean_size": 10.5, "mean_absolute_difference_in_changes_between_members_as_percent_of_their_mean_size": 8.6}}}]}